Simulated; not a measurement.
{"formula": "Cs2Be2S3", "space_group": "C2/c", "property": "band gap", "method": {"name": "HSE06, without phonons or spin–orbit coupling, but for the values that name the coupling", "program": "dft", "known_error": "In our tests on crystals other than halides to which it gave 4 to 6 eV, HSE06 missed 14 measured band gaps by 0.4 eV on average, nearly always too narrow, and 28 edges of absorption by as much, either way."}, "notes": ["HSE06's band edges were sought on its k-mesh, at points where the ground state's bands lie at or near their edges, and where its own levels pointed to a narrower gap. So a place that symmetry doesn't fix is usually taken from those bands, and is only rough.", "Coordinates of k are in the reciprocal axes of the conventional cell."], "structure": {"cell": {"a": 9.294, "b": 12.795, "c": 6.933, "beta": 103.48}, "sites": [["Cs", "8f", 0.2452, 0.0979, 0.0729], ["Be", "8f", 0.1534, 0.3009, 0.4049], ["S", "4e", 0, 0.3968, 0.25], ["S", "8f", 0.1286, 0.1678, 0.5485]], "relaxed_in": "r²SCAN+rVV10", "starting_structure": "a guess, made by putting other elements into another crystal's structure, and relaxing or resizing it with learned potentials"}, "values": {"band_gap_eV": 4.4, "gap_type": "indirect", "valence_top_at": "zone-boundary point k = (0, 1, 0)", "conduction_bottom_at": "near k = (0.08, 1, −0.28)", "least_direct_gap_eV": 4.49, "least_direct_gap_at": "zone-boundary point k = (0, 1, 0)", "band_gap_with_spin_orbit_eV": 4.39}, "ground_state": {"method": "r²SCAN+rVV10", "program": "dft", "energy_above_hull_meV_per_atom": 23, "band_gap_eV": 3.79, "magnetic_order": "none"}, "notes_on_the_results": {"notes": ["At their nearest, the two edges' k-points lie 0.26 Å⁻¹ apart.", "The gap with spin–orbit coupling is HSE06's, less the 0.01 eV that the coupling takes from the gap in r²SCAN on this structure."]}, "run_times": {"this_property": ["HSE06 single point with band energies (14 atoms, 12 k-points, bands at 5 k-points): 9 s on 16 vCPUs (AMD EPYC).", "r²SCAN single point, 2 runs (14 atoms): 5 s (24 k-points) and 22 s (96 k-points) on 4 vCPUs.", "r²SCAN single point with band energies (14 atoms, 24 k-points, bands at 68 k-points): 9 s on 16 vCPUs (Intel Xeon).", "r²SCAN single point with band energies, 2 runs (14 atoms, 24 k-points): 8 s (bands at 16 k-points) and 15 s (bands at 10 k-points) on 4 vCPUs.", "r²SCAN+SOC single point with band energies (14 atoms, 24 k-points, with a search for the band edges over many further k-points): 9 s on 16 vCPUs (AMD EPYC).", "Together these used 11 vCPU-minutes.", "Of these, the runs added for a study of the band edges with spin–orbit coupling (methods run: r²SCAN, r²SCAN+SOC) used 8.1 vCPU-minutes.", "A calculation may also rest on runs that weren't added for it."]}}